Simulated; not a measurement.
{"title": "Ordered monolayers of R–COOH (R = 1H,1H,2H,2H-perfluorodecyl) on bare WC(0001), ending in W", "method": "Plane-wave PAW DFT in VASP 6.6.1, at 0 K with no vibrations. rev-vdW-DF2 relaxed the structures, and r²SCAN+rVV10, optB88-vdW and BEEF-vdW are single points on those. The three vdW-DFs use VASP's recommended PAW datasets at 500 eV, and r²SCAN+rVV10 harder ones at 600 eV. The single points have real-space projectors, a dipole correction and on a metal a finer mesh of k-points than the relaxations. Smearing is Gaussian, of 0.15 eV on a metal and otherwise 0.03, and energies are extrapolated to none. At each density, rigid molecules with extended chains were packed from random starts, the learned potential PET-MAD-S with D3 relaxed and varied the best of those, and DFT relaxed the lowest few. The free molecule is the lowest of up to four conformers, with its chain extended. A second search on the potential began from the lowest arrangements of the heads and their protons that it had found with ethyl tails.", "known_errors": "This kind of calculation missed our marks against measured monolayers, each of which was compared at its measured density, or else at the one with the lowest energy per molecule. For 33 layers the change of work function was off by 0.5 to 0.6 eV (69 to 87%, by the functional), mostly too negative, which is about as poor as guessing one value. Only 8 of those were measured from a clean face, and there rev-vdW-DF2 was off by 0.4 eV (56%). The tilts of 22 were off by 23° (109%), mostly too large. The thicknesses of 13 were off by 18%, and the densities of 18 by 19%, both mostly too small. The energies are unchecked. A second, harder search of 55 random layers found a packing over 0.1 eV lower for 3 of them, by up to 0.3 eV (16%). It moved their changes of work function, which depend strongly on the packing, by about 0.14 eV (12%) on average, and by up to 1.6 eV. Finer k-points moved 16 layers' energies by at most 0.02 eV (0.3% on average). The layer is a perfect crystal with at most three molecules in its cell, on a flat face. So small a cell can space the heads unevenly, which overstates a layer's crowding. A real layer has disordered chains, domains and pinholes, and may rebuild the face, as thiolates do on Cu, Ag and Au by binding adatoms. The search started from the stated form of the head, with acidic protons free to move, so another form may be lower. No barrier to forming the layer, or to its falling apart, was calculated. The energies leave out the entropy that a gas loses on binding, and any solvent, so they don't by themselves say which density forms. ", "face": {"name": "bare WC(0001), ending in W", "made": "The slab was cut from the bulk crystal, with 7 atomic layers, and W outermost on both sides. The lowest 3 are held at the bulk's places. It keeps the lattice constants of r²SCAN+rVV10, and was relaxed again in each layer's own cell."}, "molecule": {"formula": "C₁₁H₅F₁₇O₂", "smiles": "OC(=O)CCC(F)(F)C(F)(F)C(F)(F)C(F)(F)C(F)(F)C(F)(F)C(F)(F)C(F)(F)F", "R": "1H,1H,2H,2H-perfluorodecyl"}, "equation": "R–COOH → RCOO* + ½ H₂", "notation": "* marks what is on the face, and a negative energy is downhill from the clean face and the gas. A tilt is from the face's normal, and the thickness runs from the clean face's highest atom to each molecule's highest, both other than H, and is averaged over the cell's molecules. The change of work function is that of the vacuum level over the face, against that under the slab.", "layers": [{"molecules_per_nm²": 3.42, "area_per_molecule_Å²": 29.3, "molecules_in_the_cell": 1, "k_points": "7×8", "energy_of_the_equation_per_molecule_eV": {"rev-vdW-DF2": -2.48, "r²SCAN+rVV10": -2.67, "optB88-vdW": -2.98, "BEEF-vdW": -2.03}, "energy_per_area_in_rev-vdW-DF2_eV_per_nm²": -8.5, "change_of_work_function_eV": {"rev-vdW-DF2": 0.36, "r²SCAN+rVV10": 0.23, "optB88-vdW": 0.44, "BEEF-vdW": 0.5}, "work_function_of_the_clean_slab_eV": {"rev-vdW-DF2": 5.12, "r²SCAN+rVV10": 5.14, "optB88-vdW": 5.07, "BEEF-vdW": 5.09}, "tilt_of_each_tail_degrees": [33], "thickness_Å": 13.4, "gauche_bonds_within_the_cell's_tails": 0, "each_molecule's_bonds_to_the_face_Å": ["O–W 2.02, O–W 2.04, C–W 2.42, C–W 2.51, C–W 2.62"], "packings_relaxed_with_the_potential": 230, "DFT's_other_packings_above_it_eV_per_molecule": [0.0], "notes_on_the_results": {"doubts": ["A carboxylate has bent over, and binds through its carbon too, with two single C–O bonds. Its dipole is unlike the upright form's."]}}, {"molecules_per_nm²": 2.73, "area_per_molecule_Å²": 36.6, "molecules_in_the_cell": 1, "k_points": "6×9", "energy_of_the_equation_per_molecule_eV": {"rev-vdW-DF2": -2.47, "r²SCAN+rVV10": -2.71, "optB88-vdW": -2.98, "BEEF-vdW": -1.91}, "energy_per_area_in_rev-vdW-DF2_eV_per_nm²": -6.7, "change_of_work_function_eV": {"rev-vdW-DF2": -0.06, "r²SCAN+rVV10": -0.24, "optB88-vdW": -0.01, "BEEF-vdW": 0.04}, "work_function_of_the_clean_slab_eV": {"rev-vdW-DF2": 5.11, "r²SCAN+rVV10": 5.15, "optB88-vdW": 5.08, "BEEF-vdW": 5.09}, "tilt_of_each_tail_degrees": [50], "thickness_Å": 11.0, "gauche_bonds_within_the_cell's_tails": 0, "each_molecule's_bonds_to_the_face_Å": ["O–W 2.00, O–W 2.02, C–W 2.41, C–W 2.50, C–W 2.57"], "packings_relaxed_with_the_potential": 239, "DFT's_other_packings_above_it_eV_per_molecule": [0.15, 0.29], "notes_on_the_results": {"doubts": ["A carboxylate has bent over, and binds through its carbon too, with two single C–O bonds. Its dipole is unlike the upright form's."]}}, {"molecules_per_nm²": 2.28, "area_per_molecule_Å²": 43.9, "molecules_in_the_cell": 1, "k_points": "5×8", "energy_of_the_equation_per_molecule_eV": {"rev-vdW-DF2": -2.36, "r²SCAN+rVV10": -2.59, "optB88-vdW": -2.83, "BEEF-vdW": -1.76}, "energy_per_area_in_rev-vdW-DF2_eV_per_nm²": -5.4, "change_of_work_function_eV": {"rev-vdW-DF2": -0.3, "r²SCAN+rVV10": -0.48, "optB88-vdW": -0.24, "BEEF-vdW": -0.21}, "work_function_of_the_clean_slab_eV": {"rev-vdW-DF2": 5.13, "r²SCAN+rVV10": 5.15, "optB88-vdW": 5.1, "BEEF-vdW": 5.11}, "tilt_of_each_tail_degrees": [57], "thickness_Å": 10.1, "gauche_bonds_within_the_cell's_tails": 0, "each_molecule's_bonds_to_the_face_Å": ["O–W 2.01, O–W 2.03, C–W 2.44, C–W 2.50, C–W 2.62"], "packings_relaxed_with_the_potential": 240, "DFT's_other_packings_above_it_eV_per_molecule": [0.02, 0.02, 0.06], "notes_on_the_results": {"doubts": ["A carboxylate has bent over, and binds through its carbon too, with two single C–O bonds. Its dipole is unlike the upright form's."]}}], "between_the_densities": {"molecules_per_nm²_with_the_lowest_energy_per_molecule": {"rev-vdW-DF2": 3.42, "r²SCAN+rVV10": 2.73, "optB88-vdW": 3.42, "BEEF-vdW": 3.42}, "one_density_is_within_0.05_eV_of_the_lowest_in_every_method": true, "energy_of_each_added_molecule_eV": {"from 2.28 to 2.73 per nm²": {"rev-vdW-DF2": -3.0, "r²SCAN+rVV10": -3.3, "optB88-vdW": -3.7, "BEEF-vdW": -2.7}, "from 2.73 to 3.42 per nm²": {"rev-vdW-DF2": -2.5, "r²SCAN+rVV10": -2.5, "optB88-vdW": -3.0, "BEEF-vdW": -2.5}}, "note": "An added molecule's energy is a small difference between two layers, which magnifies their errors several times."}, "structure_of_one_layer": {"molecules_per_nm²": 3.42, "cell_Å": [[-5.035, -2.907, 0.0], [2.518, -4.361, 0.0], [0.0, 0.0, 42.0]], "atoms_Å": ["W -2.52 -4.36 1.00 held", "C -0.84 -4.36 2.42 held", "W -2.52 -4.36 3.83 held", "C -0.84 -4.36 5.26", "W -2.52 -4.36 6.68", "C -0.85 -4.36 8.12", "W -2.51 -4.34 9.54", "W 0.00 -2.91 1.00 held", "C 1.68 -2.91 2.42 held", "W 0.00 -2.91 3.83 held", "C 1.68 -2.91 5.26", "W 0.00 -2.90 6.68", "C 1.69 -2.91 8.11", "W 0.01 -2.94 9.46", "W -2.52 -1.45 1.00 held", "C -0.84 -1.45 2.42 held", "W -2.52 -1.45 3.83 held", "C -0.84 -1.45 5.26", "W -2.52 -1.45 6.69", "C -0.84 -1.44 8.12", "W -2.50 -1.44 9.51", "W 0.00 0.00 1.00 held", "C -3.36 -2.91 2.42 held", "W 0.00 0.00 3.83 held", "C -3.36 -2.91 5.26", "W -0.00 0.00 6.68", "C -3.37 -2.91 8.14", "W -0.03 -0.00 9.57", "O 2.24 -1.36 11.57", "C 1.68 -0.12 11.40", "O 0.31 -0.08 11.55", "C 2.46 1.00 12.07", "C 1.83 1.46 13.39", "C 2.74 2.50 14.02", "F 2.77 3.65 13.23", "F 4.03 2.03 14.08", "C 2.32 2.93 15.47", "F 1.11 3.57 15.37", "F 2.14 1.78 16.20", "C 3.34 3.84 16.23", "F 4.54 3.20 16.28", "F 3.50 5.00 15.52", "C 2.94 4.20 17.71", "F 1.70 4.78 17.70", "F 2.88 3.04 18.42", "C 3.94 5.17 18.44", "F 5.19 4.63 18.37", "F 3.94 6.37 17.78", "C 3.61 5.44 19.95", "F 2.33 5.91 20.04", "F 3.69 4.26 20.63", "C 4.56 6.46 20.65", "F 5.85 6.03 20.54", "F 4.45 7.68 20.05", "C 4.29 6.69 22.18", "F 3.02 7.10 22.39", "F 5.14 7.64 22.62", "F 4.51 5.56 22.88", "H 2.52 1.99 11.47", "H 3.49 0.66 12.23", "H 1.75 0.60 14.07", "H 0.83 1.89 13.23"]}, "run_times": ["rev-vdW-DF2 relaxation of a molecule in VASP, with the learned potential PET-MAD-S choosing the steps, 2 runs (35 atoms): 858 to 1,319 s each on 32 vCPUs (AMD EPYC).", "single points of a molecule in VASP, in rev-vdW-DF2, optB88-vdW, BEEF-vdW (35 atoms): 770 s on 32 vCPUs (Intel Xeon).", "single points of a molecule in VASP, in r²SCAN+rVV10 (35 atoms): 726 s on 32 vCPUs (AMD EPYC).", "rev-vdW-DF2 relaxation of a molecule in VASP, with the learned potential PET-MAD-S choosing the steps (2 atoms): 160 s on 8 vCPUs (AMD EPYC).", "single points of a molecule in VASP, in rev-vdW-DF2, optB88-vdW, BEEF-vdW (2 atoms): 206 s on 8 vCPUs (AMD EPYC).", "single points of a molecule in VASP, in r²SCAN+rVV10 (2 atoms): 183 s on 8 vCPUs (AMD EPYC).", "search over packings with the learned potential PET-MAD-S and D3, 18 runs (38 to 76 atoms): 141 to 917 s each on 16 vCPUs (AMD EPYC, Intel Xeon).", "rev-vdW-DF2 relaxation in VASP, with the learned potential PET-MAD-S choosing the steps, 9 runs (62 to 76 atoms): 1,345 to 10,416 s each on 32 vCPUs (AMD EPYC, Intel Xeon).", "rev-vdW-DF2 relaxation in VASP, with the learned potential PET-MAD-S choosing the steps, 7 runs (28 to 42 atoms): 841 to 2,232 s each on 16 vCPUs (AMD EPYC, Intel Xeon).", "single points in VASP, in rev-vdW-DF2, optB88-vdW, BEEF-vdW, 4 runs (62 to 76 atoms): 2,593 to 5,548 s each on 32 vCPUs (AMD EPYC).", "single points in VASP, in r²SCAN+rVV10, 6 runs (28 to 76 atoms): 1,777 to 5,447 s each on 32 vCPUs (AMD EPYC, Intel Xeon).", "single points in VASP, in rev-vdW-DF2, with spin, 3 runs (62 to 76 atoms): 784 to 1,357 s each on 32 vCPUs (AMD EPYC, Intel Xeon).", "single points in VASP, in rev-vdW-DF2, optB88-vdW, BEEF-vdW, 4 runs (28 to 42 atoms): 2,764 to 6,895 s each on 16 vCPUs (AMD EPYC)."]}